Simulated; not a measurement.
{"material": "Cmcm ZrSi₂(021) on Pnma ThS₂(001)", "family": "metals on semiconductors and insulators", "design": {"substrate": "ThS2", "film": "ZrSi2", "fit": 1}, "method": "One abrupt interface between two stoichiometric slabs in vacuum, at 0 K, with the film strained to the substrate. Indices are on the axes of each space group's standard setting. Each crystal was relaxed beforehand in r²SCAN+rVV10 in VASP. The learned potential PET-MAD ranked its faces and endings, and with D3 chose the arrangement, and but for magnetic metals and some other magnets set the film's thinning and inner displacements and each slab's far face, which DFT holds as they are. r²SCAN+rVV10 in our DFT code (PAW, 480 eV, dipole correction) relaxed up to 6 Å on each side of the interface, and the same atoms of each slab alone, for up to three pairs of endings. The values are those of the pair with the highest work of separation less the cost of its two cuts, which is the potential's less what the bare slabs gain in DFT. Band edges are those of the unstrained bulk crystals in HSE06, plus any spin–orbit shift from r²SCAN in VASP, lined up by the atoms' potentials in each slab's middle, and followed to the interface along any field there.", "check_against_measurements": {"summary": "The barriers were compared with published measurements on 249 pairs, whatever face was measured and with a pair's two barriers related by its measured gap, and were 0.45 eV off for electrons and 0.53 for holes (root mean square), with the largest misses on wide gaps. Their differences between two substrates under one metal beat predicting none, though for electrons only narrowly without the gaps of over 5 eV, but those between two metals on one substrate didn't: they were 0.44 eV off against 0.38, though 70% of those measured at 0.2 eV or more had the right sign. The works were compared with those of 62 pairs, mostly from liquid drops on ceramics or glass and then raised by 28% (the median by which the solid metals' calculated surface energies exceed their liquids' measured surface tensions), and were 0.76 J/m² too high on average, most of all on nitrides, SiC and diamond, and their differences were worse than predicting none (1.04 against 0.54 J/m²). The dipole is unchecked. Where two metals' barriers were calculated to differ by 0.65 eV or more, the measured difference was typically a third of that, so a ranking of metals is the calculation's, and may not hold in real contacts. The 25 electron barriers that were calculated at 0.6 eV or less, with 1.5 eV or more for holes, were 0.5 eV too low on average. About a fifth of the library was added after this comparison: most of its magnets, ordered alloys and semimetals, every crystal of over 24 atoms, and those with Pr, Nd or a noble gas. Eleven electron barriers with those metals, seven of them Cr's, were then 0.77 eV off, or 0.43 without Cr on BN, which was 2.2 eV too low. Three more were stopped unfinished.", "properties": {"electron barrier": {"bar": "missed, with an error in a change of substrate of 0.63 eV, against a bar of 0.40 and 1.31 for predicting no change", "least_change_taken_as_resolved": "0.65 eV"}, "hole barrier": {"bar": "missed, with an error in a change of substrate of 0.80 eV, against a bar of 0.40 and 1.71 for predicting no change", "least_change_taken_as_resolved": "0.8 eV"}}, "failed": {"a barrier's change between two metals on one substrate": "an error of 0.44 eV, against a bar of 0.40 and 0.38 for predicting no change", "work of separation": "an error in a change of 1.04 J/m², against a bar of 0.45 and 0.54 for predicting no change"}}, "known_limit": "Against measurements of liquid metals on crystals with a gap, this method's works of separation did worse than predicting no change. They are those of ideal, clean faces, and can be many times the measured ones, above all on diamond, SiC and nitrides.", "warnings": ["Nothing tests how far the two crystals would react in time, or whether this interface could be grown. Other faces, endings or oxygen contents can give very different values."], "caution": "Some of these results are doubtful; see the notes after them.", "substrate": {"formula": "ThS2", "space_group": "Pnma", "lattice_lengths_A": [7.269, 4.285, 8.624], "face": "(001)", "cells_in_the_ending": 1, "outer_planes_before_relaxing": "S, Th at 0.4 Å, S at 0.8 Å, S at 2.0 Å", "on_the_relaxed_bare_face": "each element's outermost atom lies at a depth of 0.0 Å for S and 0.8 Å for Th", "hse06_gap_eV": 1.65, "r2scan_rvv10_gap_without_spin_orbit_coupling_eV": 1.3, "spin_orbit_coupling_included": true, "bare_ionisation_energy_eV": 5.46, "bare_electron_affinity_eV": 3.81}, "film": {"formula": "ZrSi2", "space_group": "Cmcm", "lattice_lengths_A": [3.682, 14.811, 3.664], "face": "(021)", "cells_in_the_ending": 1, "outer_planes_before_relaxing": "Si, Si at 0.3 Å, Zr₂ at 1.2 Å, Si at 2.0 Å", "on_the_relaxed_bare_face": "each element's outermost atom lies at a depth of 0.0 Å for Si and 1.1 Å for Zr", "note": "The lattice lengths are the unstrained crystal's, and the bare levels the strained film's.", "bare_work_function_eV": 4.91}, "fit": "3 cells of ZrSi₂(021) on 3 of ThS₂(001), with [11-2] along [1-10], in 93.5 Å² and 180 atoms; the film is strained by +3.9% and −1.5% in the plane and −0.4% along its normal", "values": {"electron_barrier_eV": 0.06, "hole_barrier_eV": 1.58, "work_of_separation_J_per_m2": 1.08, "shortest_distance_across_A": 2.2, "interface_dipole_eV": 1.03}, "standard_errors": {"electron_barrier_eV": 0.2, "hole_barrier_eV": 0.2, "interface_dipole_eV": 0.2}, "definitions": {"electron_barrier_eV": "The substrate's conduction edge less the Fermi level.", "hole_barrier_eV": "The Fermi level less the substrate's valence edge.", "work_of_separation_J_per_m2": "The energy to part the interface into two relaxed slabs, with the film still strained.", "shortest_distance_across_A": "The shortest distance between an atom of the substrate and one of the film.", "interface_dipole_eV": "How far joining raises the film's levels against the substrate's, from where a common vacuum level puts them.", "standard_errors": "Rough allowances for tied endings, a field in a slab, charge in r²SCAN's bands or a semimetal's gap on the k-mesh. They aren't statistical, and leave out the method's own error."}, "search": ["the learned potential PET-MAD, with D3's dispersion, relaxed 32 placings, and has a work of separation of 1.32 J/m² for this one", "ThS₂ ends, before relaxing and in one cell of its face, in S, Th at 0.4 Å, S at 0.8 Å, S at 2.0 Å", "ZrSi₂ ends, before relaxing and in one cell of its face, in Si, Si at 0.3 Å, Zr₂ at 1.2 Å, Si at 2.0 Å"], "other_endings": [], "bonding": "shortest distance across 2.20 Å (Si–S, the film's atom first); contacts within 1.17 times their covalent radii and 0.7 Å of both atoms' shortest: Si–S 2.1 per nm² at 2.20–2.34 Å, Zr–S 4.3 per nm² at 2.74–2.99 Å, Si–Th 5.4 per nm² at 2.88–3.53 Å, Zr–Th 2.1 per nm² at 3.48–3.51 Å", "structure": {"cell_A": [[4.285, 7.269, 0.0], [-8.571, 7.269, 0.0], [0.0, 0.0, 51.2]], "symbols": "S Th S S Th S S Th S S Th S S Th S S Th S S Th S S Th S S Th S S Th S S Th S S Th S S Th S S Th S S Th S S Th S S Th S S Th S S Th S S Th S S Th S S Th S S Th S S Th S S Th S S Th S S Th S S Th S S Th S S Th S S Th S S Th S S Th S S Th S S Th S S Th S Si Si Zr Zr Si Si Si Si Zr Zr Si Si Si Si Zr Zr Si Si Si Si Zr Zr Si Si Si Si Zr Zr Si Si Si Si Zr Zr Si Si Si Si Zr Zr Si Si Si Si Zr Zr Si Si Si Si Zr Zr Si Si Si Si Zr Zr Si Si Si Si Zr Zr Si Si Si Si Zr Zr Si Si", "substrate_atoms": 108, "positions_from_the_learned_potential_A": [[-3.22, 10.64, 6.55], [-1.08, 9.12, 7.4], [-5.36, 6.24, 7.27], [-3.22, 8.18, 8.86], [-3.22, 12.7, 8.95], [-1.07, 10.75, 9.6], [-5.36, 7.06, 11.04], [-3.21, 9.05, 11.48], [-3.21, 11.92, 11.81], [-1.07, 9.89, 13.02], [-5.36, 5.45, 13.44], [-3.21, 7.48, 13.84], [-3.21, 11.11, 15.3], [-1.07, 9.08, 15.71], [-5.36, 6.25, 16.13], [-3.21, 8.29, 17.33], [-3.21, 12.73, 17.75], [-1.07, 10.69, 18.16], [-5.36, 7.06, 19.61], [-3.21, 9.09, 20.02], [-3.21, 11.92, 20.44], [-1.07, 9.89, 21.65], [-5.36, 5.45, 22.06], [-3.21, 7.48, 22.47], [-3.21, 11.11, 23.93], [-1.07, 9.08, 24.33], [-5.36, 6.25, 24.75], [-3.21, 8.29, 25.96], [-3.23, 12.72, 26.36], [-1.1, 10.65, 26.79], [-5.38, 7.19, 28.21], [-3.25, 9.17, 28.65], [-3.15, 11.89, 29.05], [-0.91, 9.96, 30.71], [-5.35, 5.64, 30.61], [-2.96, 7.42, 30.83], [1.07, 3.37, 6.55], [-5.36, 9.12, 7.4], [3.21, 6.24, 7.27], [-7.5, 8.18, 8.86], [1.06, 5.43, 8.95], [-5.36, 10.75, 9.6], [3.21, 7.06, 11.04], [-7.5, 9.05, 11.48], [1.07, 4.65, 11.81], [-5.36, 9.89, 13.02], [-5.36, 12.72, 13.44], [-7.5, 7.48, 13.84], [1.07, 3.84, 15.3], [-5.36, 9.08, 15.71], [3.21, 6.25, 16.13], [-7.5, 8.29, 17.33], [1.07, 5.46, 17.75], [-5.36, 10.69, 18.16], [3.21, 7.06, 19.61], [1.07, 1.82, 20.02], [1.07, 4.65, 20.44], [-5.36, 9.89, 21.65], [-5.36, 12.72, 22.06], [-7.5, 7.48, 22.47], [1.07, 3.84, 23.93], [-5.36, 9.08, 24.33], [3.21, 6.25, 24.75], [-7.5, 8.29, 25.96], [1.09, 5.47, 26.37], [-5.3, 10.68, 26.79], [3.13, 7.05, 28.2], [1.01, 1.79, 28.69], [1.19, 4.52, 28.98], [-5.34, 9.83, 30.57], [-5.32, 12.66, 30.64], [-7.68, 7.35, 30.97], [-3.22, 3.37, 6.55], [-1.08, 1.85, 7.4], [-1.07, 6.24, 7.27], [1.07, 8.18, 8.86], [-3.22, 5.43, 8.95], [-1.07, 3.48, 9.6], [-1.07, 7.06, 11.04], [1.07, 9.05, 11.48], [-3.21, 4.65, 11.81], [-1.07, 2.62, 13.02], [-1.07, 5.45, 13.44], [1.07, 7.48, 13.84], [-3.21, 3.84, 15.3], [-1.07, 1.81, 15.71], [-1.07, 6.25, 16.13], [1.07, 8.29, 17.33], [-3.21, 5.46, 17.75], [-1.07, 3.43, 18.16], [-1.07, 7.06, 19.61], [1.07, 9.09, 20.02], [-3.21, 4.65, 20.44], [-1.07, 2.62, 21.65], [-1.07, 5.45, 22.06], [1.07, 7.48, 22.47], [-3.21, 3.84, 23.93], [-1.07, 1.81, 24.33], [-1.07, 6.25, 24.75], [1.07, 8.29, 25.96], [-3.22, 5.48, 26.3], [-1.11, 3.43, 26.86], [-0.99, 7.14, 28.12], [1.05, 9.16, 28.57], [-3.4, 4.64, 28.91], [-1.23, 2.49, 30.38], [-1.12, 5.28, 30.24], [0.97, 6.96, 31.3], [-1.59, 8.96, 44.65], [-3.16, 4.48, 44.18], [-1.36, 6.44, 43.59], [1.09, 9.05, 43.42], [-1.27, 3.78, 42.73], [-1.73, 8.81, 42.34], [-0.18, 10.4, 41.42], [-2.12, 5.65, 41.0], [-0.24, 7.64, 40.34], [-2.02, 3.02, 40.07], [-2.98, 7.43, 39.41], [-0.64, 9.97, 39.07], [-3.38, 4.29, 38.12], [-1.03, 6.83, 37.77], [0.86, 8.81, 37.08], [-3.77, 6.62, 36.87], [-1.9, 8.6, 36.16], [-3.78, 3.87, 35.83], [-2.26, 5.5, 34.89], [0.06, 8.05, 34.45], [-2.21, 2.8, 33.87], [-2.67, 7.78, 33.52], [-0.74, 9.93, 32.95], [-2.76, 5.12, 32.65], [1.27, 6.53, 44.65], [-0.31, 2.06, 44.18], [1.5, 4.02, 43.59], [-4.63, 13.89, 43.42], [-6.98, 8.62, 42.73], [1.13, 6.39, 42.34], [2.67, 7.98, 41.42], [0.74, 3.23, 41.0], [2.61, 5.21, 40.34], [-7.73, 7.87, 40.07], [-0.13, 5.01, 39.41], [2.22, 7.55, 39.07], [-0.52, 1.87, 38.12], [1.83, 4.41, 37.77], [3.7, 6.39, 37.06], [-0.91, 4.19, 36.85], [0.96, 6.17, 36.16], [-0.9, 1.49, 35.77], [0.65, 3.1, 34.86], [3.04, 5.57, 34.33], [-7.95, 7.69, 33.67], [0.17, 5.44, 33.59], [2.07, 7.47, 33.16], [0.33, 2.97, 32.49], [-4.44, 11.38, 44.65], [-6.02, 6.9, 44.18], [-4.22, 8.86, 43.59], [-1.77, 11.47, 43.42], [-4.13, 6.2, 42.73], [-4.58, 11.23, 42.34], [-3.04, 12.83, 41.42], [-4.98, 8.07, 41.0], [-3.1, 10.06, 40.34], [-4.87, 5.44, 40.07], [-5.84, 9.85, 39.41], [-3.5, 12.4, 39.07], [-6.23, 6.71, 38.12], [-3.89, 9.25, 37.77], [-2.01, 11.25, 37.07], [-6.64, 9.06, 36.84], [-4.74, 11.03, 36.14], [-6.71, 6.38, 35.8], [-5.07, 7.96, 34.94], [-2.76, 10.41, 34.44], [-5.14, 5.24, 34.02], [-5.49, 10.21, 33.47], [-3.44, 12.16, 32.96], [-5.34, 7.7, 32.66]], "relaxed_positions_A": [[-3.22, 10.64, 6.55], [-1.08, 9.12, 7.4], [-5.36, 6.24, 7.27], [-3.22, 8.18, 8.86], [-3.22, 12.7, 8.95], [-1.07, 10.75, 9.6], [-5.36, 7.06, 11.04], [-3.21, 9.05, 11.48], [-3.21, 11.92, 11.81], [-1.07, 9.89, 13.02], [-5.36, 5.45, 13.44], [-3.21, 7.48, 13.84], [-3.21, 11.11, 15.3], [-1.07, 9.08, 15.71], [-5.36, 6.25, 16.13], [-3.21, 8.29, 17.33], [-3.21, 12.73, 17.75], [-1.07, 10.69, 18.16], [-5.36, 7.06, 19.61], [-3.21, 9.09, 20.02], [-3.21, 11.92, 20.44], [-1.07, 9.89, 21.65], [-5.36, 5.45, 22.06], [-3.21, 7.48, 22.47], [-3.21, 11.11, 23.93], [-1.07, 9.08, 24.33], [-5.36, 6.25, 24.75], [-3.21, 8.29, 25.96], [-3.22, 12.71, 26.35], [-1.07, 10.67, 26.78], [-5.35, 7.14, 28.23], [-3.2, 9.11, 28.74], [-3.15, 11.87, 29.03], [-0.9, 9.89, 30.64], [-5.3, 5.51, 30.6], [-3.0, 7.44, 30.91], [1.07, 3.37, 6.55], [-5.36, 9.12, 7.4], [3.21, 6.24, 7.27], [-7.5, 8.18, 8.86], [1.06, 5.43, 8.95], [-5.36, 10.75, 9.6], [3.21, 7.06, 11.04], [-7.5, 9.05, 11.48], [1.07, 4.65, 11.81], [-5.36, 9.89, 13.02], [-5.36, 12.72, 13.44], [-7.5, 7.48, 13.84], [1.07, 3.84, 15.3], [-5.36, 9.08, 15.71], [3.21, 6.25, 16.13], [-7.5, 8.29, 17.33], [1.07, 5.46, 17.75], [-5.36, 10.69, 18.16], [3.21, 7.06, 19.61], [1.07, 1.82, 20.02], [1.07, 4.65, 20.44], [-5.36, 9.89, 21.65], [-5.36, 12.72, 22.06], [-7.5, 7.48, 22.47], [1.07, 3.84, 23.93], [-5.36, 9.08, 24.33], [3.21, 6.25, 24.75], [-7.5, 8.29, 25.96], [1.09, 5.45, 26.37], [-5.32, 10.69, 26.78], [3.15, 7.06, 28.24], [1.08, 1.79, 28.73], [1.15, 4.55, 29.02], [-5.33, 9.84, 30.58], [-5.28, 12.66, 30.66], [-7.6, 7.32, 30.99], [-3.22, 3.37, 6.55], [-1.08, 1.85, 7.4], [-1.07, 6.24, 7.27], [1.07, 8.18, 8.86], [-3.22, 5.43, 8.95], [-1.07, 3.48, 9.6], [-1.07, 7.06, 11.04], [1.07, 9.05, 11.48], [-3.21, 4.65, 11.81], [-1.07, 2.62, 13.02], [-1.07, 5.45, 13.44], [1.07, 7.48, 13.84], [-3.21, 3.84, 15.3], [-1.07, 1.81, 15.71], [-1.07, 6.25, 16.13], [1.07, 8.29, 17.33], [-3.21, 5.46, 17.75], [-1.07, 3.43, 18.16], [-1.07, 7.06, 19.61], [1.07, 9.09, 20.02], [-3.21, 4.65, 20.44], [-1.07, 2.62, 21.65], [-1.07, 5.45, 22.06], [1.07, 7.48, 22.47], [-3.21, 3.84, 23.93], [-1.07, 1.81, 24.33], [-1.07, 6.25, 24.75], [1.07, 8.29, 25.96], [-3.22, 5.47, 26.29], [-1.09, 3.42, 26.8], [-0.95, 7.13, 28.18], [1.1, 9.15, 28.6], [-3.29, 4.63, 28.91], [-1.15, 2.5, 30.41], [-1.12, 5.36, 30.37], [1.01, 6.91, 31.42], [-1.67, 8.91, 44.75], [-3.24, 4.44, 44.27], [-1.44, 6.4, 43.68], [1.01, 9.01, 43.51], [-1.35, 3.74, 42.83], [-1.81, 8.77, 42.43], [-0.26, 10.36, 41.52], [-2.2, 5.61, 41.09], [-0.32, 7.6, 40.43], [-2.1, 2.98, 40.17], [-3.06, 7.39, 39.5], [-0.72, 9.93, 39.16], [-3.46, 4.25, 38.21], [-1.11, 6.79, 37.87], [0.79, 8.78, 37.17], [-3.84, 6.59, 36.94], [-1.95, 8.59, 36.22], [-3.86, 3.85, 35.92], [-2.34, 5.46, 34.97], [-0.03, 8.04, 34.53], [-2.29, 2.79, 33.98], [-2.73, 7.73, 33.62], [-0.87, 9.86, 32.98], [-2.8, 5.1, 32.69], [1.19, 6.49, 44.75], [-0.39, 2.01, 44.27], [1.42, 3.98, 43.68], [-4.71, 13.85, 43.51], [-7.06, 8.58, 42.83], [1.05, 6.35, 42.43], [2.59, 7.94, 41.52], [0.66, 3.19, 41.09], [2.53, 5.17, 40.43], [-7.81, 7.82, 40.17], [-0.21, 4.97, 39.5], [2.14, 7.51, 39.16], [-0.6, 1.82, 38.21], [1.75, 4.37, 37.87], [3.63, 6.35, 37.14], [-0.99, 4.15, 36.93], [0.87, 6.14, 36.25], [-0.98, 1.45, 35.87], [0.54, 3.06, 34.95], [2.99, 5.53, 34.39], [-8.0, 7.66, 33.76], [0.1, 5.41, 33.67], [2.04, 7.47, 33.28], [0.26, 2.92, 32.59], [-4.52, 11.34, 44.75], [-6.1, 6.86, 44.27], [-4.3, 8.82, 43.68], [-1.85, 11.43, 43.51], [-4.21, 6.16, 42.83], [-4.66, 11.19, 42.43], [-3.12, 12.79, 41.52], [-5.06, 8.03, 41.09], [-3.18, 10.02, 40.43], [-4.95, 5.4, 40.17], [-5.92, 9.81, 39.5], [-3.58, 12.36, 39.16], [-6.31, 6.67, 38.21], [-3.97, 9.21, 37.87], [-2.09, 11.22, 37.18], [-6.71, 9.02, 36.93], [-4.82, 10.98, 36.2], [-6.76, 6.33, 35.9], [-5.17, 7.89, 34.99], [-2.86, 10.38, 34.52], [-5.21, 5.19, 34.07], [-5.57, 10.14, 33.54], [-3.5, 12.12, 33.03], [-5.41, 7.6, 32.72]], "largest_force_eV_per_A": 0.057}, "notes_on_the_results": {"warnings": ["The Fermi level has reached r²SCAN's own conduction band, whose carriers hold it back, so the barriers are less sure. The edges are read just behind the relaxed atoms."]}, "run_times": ["structure search with the learned potential PET-MAD and D3 (180 atoms): 302 s on 16 vCPUs (AMD EPYC).", "r²SCAN+rVV10 potentials and edges of a bulk crystal in our DFT code (12 atoms): 7 s on 16 vCPUs (AMD EPYC).", "HSE06 band edges of a bulk crystal in our DFT code (12 atoms): 9 s on 16 vCPUs (AMD EPYC).", "r²SCAN+rVV10 relaxation of a slab in our DFT code, 3 runs (72 to 180 atoms): 107 to 514 s each on 16 vCPUs (Intel Xeon).", "r²SCAN+rVV10 single point of a slab in our DFT code (180 atoms): 197 s on 60 vCPUs (AMD EPYC).", "r²SCAN+rVV10 single point of a slab in our DFT code, 2 runs (72 to 108 atoms): 69 to 200 s each on 16 vCPUs (Intel Xeon)."]}